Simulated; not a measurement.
{"material": "P4/nmm LaCuOSe(102) on F-43m AlAs(110)", "family": "junctions of semiconductors and insulators", "design": {"substrate": "AlAs", "film": "LaCuOSe", "fit": 1}, "method": "One abrupt interface between two stoichiometric slabs in vacuum, at 0 K, with the film strained to the substrate. Indices are on the axes of each space group's standard setting. Each crystal was relaxed beforehand in r²SCAN+rVV10 in VASP. The learned potential PET-MAD ranked its faces and endings, and with D3 chose the arrangement, and but for magnetic metals and some other magnets set the film's thinning and inner displacements and each slab's far face, which DFT holds as they are. r²SCAN+rVV10 in our DFT code (PAW, 480 eV, dipole correction) relaxed up to 6 Å on each side of the interface, and the same atoms of each slab alone, for up to three pairs of endings. The values are those of the pair with the highest work of separation less the cost of its two cuts, which is the potential's less what the bare slabs gain in DFT. Band edges are those of the unstrained bulk crystals in HSE06, plus any spin–orbit shift from r²SCAN in VASP, lined up by the atoms' potentials in each slab's middle, and followed to the interface along any field there.", "check_against_measurements": {"summary": "The valence offsets were compared with published measurements on 103 pairs, whatever face was measured, and the conduction offsets on 40, many of them derived from measured gaps. They were 0.91 and 0.93 eV off (root mean square). Half of the valence offsets were within 0.38 eV, but 19 missed by over 1 eV, and the worst by 3.9 eV. Sorted afterwards, those with a face that is said to be made neutral by a partly filled plane, or with a warning of a field, did no better than predicting no change, and those with a gap of over 6 eV were about 1.2 eV off. The work and the dipole are unchecked. About a fifth of the library was added after this comparison: most of its magnets, ordered alloys and semimetals, every crystal of over 24 atoms, and those with Pr, Nd or a noble gas.", "properties": {"valence offset": {"bar": "missed, with a mean error in a change of 0.92 eV, against a bar of 0.35 and 1.76 for predicting no change", "least_change_taken_as_resolved": "0.95 eV"}, "conduction offset": {"bar": "missed, with a mean error in a change of 0.70 eV, against a bar of 0.35 and 1.42 for predicting no change", "least_change_taken_as_resolved": "0.95 eV"}}}, "known_limit": "Our DFT code often warns that a k-mesh, which is shifted off Γ, lacks the crystal's symmetry. For 107 bulk crystals with that warning, the HSE06 gaps were within 0.1 eV of VASP's. Its effect on the slabs is untested.", "warnings": ["Nothing tests how far the two crystals would react in time, or whether this interface could be grown. Other faces, endings or oxygen contents can give very different values."], "substrate": {"formula": "AlAs", "space_group": "F-43m", "lattice_lengths_A": [5.667, 5.667, 5.667], "face": "(110)", "cells_in_the_ending": 1, "outer_planes_before_relaxing": "AlAs, AlAs at 2.0 Å", "on_the_relaxed_bare_face": "each element's outermost atom lies at a depth of 0.0 Å for As and 0.7 Å for Al", "hse06_gap_eV": 1.98, "r2scan_rvv10_gap_without_spin_orbit_coupling_eV": 1.76, "spin_orbit_coupling_included": true, "bare_ionisation_energy_eV": 5.74, "bare_electron_affinity_eV": 3.76}, "film": {"formula": "LaCuOSe", "space_group": "P4/nmm", "lattice_lengths_A": [4.043, 4.043, 8.748], "face": "(102)", "cells_in_the_ending": 1, "outer_planes_before_relaxing": "CuO, LaSe at 0.6 Å, LaSe at 0.9 Å, CuO at 1.5 Å", "on_the_relaxed_bare_face": "each element's outermost atom lies at a depth of 0.0 Å for O, 0.3 Å for Se, 0.6 Å for Cu and 0.8 Å for La", "note": "The lattice lengths are the unstrained crystal's, and the bare levels the strained film's.", "hse06_gap_eV": 2.62, "r2scan_rvv10_gap_without_spin_orbit_coupling_eV": 1.82, "spin_orbit_coupling_included": true, "bare_ionisation_energy_eV": 4.56, "bare_electron_affinity_eV": 1.93}, "fit": "1 cell of LaCuOSe(102) on 2 of AlAs(110), with [010] along [1-10], in 45.4 Å² and 92 atoms; the film is strained by −0.9% and −4.9% in the plane and +2.8% along its normal", "values": {"valence_offset_eV": -0.04, "conduction_offset_eV": 0.61, "work_of_separation_J_per_m2": 1.1, "shortest_distance_across_A": 1.81, "interface_dipole_eV": -1.22, "alignment": "between types I and II, as the two valence edges are nearly level"}, "standard_errors": {}, "definitions": {"valence_offset_eV": "The film's valence edge less the substrate's.", "conduction_offset_eV": "The film's conduction edge less the substrate's.", "work_of_separation_J_per_m2": "The energy to part the interface into two relaxed slabs, with the film still strained.", "shortest_distance_across_A": "The shortest distance between an atom of the substrate and one of the film.", "interface_dipole_eV": "How far joining raises the film's levels against the substrate's, from where a common vacuum level puts them."}, "search": ["the learned potential PET-MAD, with D3's dispersion, relaxed 32 placings, and has a work of separation of 1.09 J/m² for this one", "AlAs ends, before relaxing and in one cell of its face, in AlAs, AlAs at 2.0 Å", "LaCuOSe ends, before relaxing and in one cell of its face, in CuO, LaSe at 0.6 Å, LaSe at 0.9 Å, CuO at 1.5 Å"], "other_endings": [], "bonding": "shortest distance across 1.81 Å (O–Al, the film's atom first); contacts within 1.17 times their covalent radii and 0.7 Å of both atoms' shortest: O–Al 2.2 per nm² at 1.81 Å, Cu–Al 2.2 per nm² at 2.83 Å, La–As 6.6 per nm² at 3.31–3.33 Å", "structure": {"cell_A": [[4.007, 0.0, 0.0], [0.0, 11.334, 0.0], [0.0, 0.0, 51.2]], "symbols": "Al As Al As Al As Al As Al As Al As Al As Al As Al As Al As Al As Al As Al As Al As Al As Al As Al As Al As Cu O Se La La Se Cu O Cu O Se La La Se Cu O Cu O Se La La Se Cu O Cu O Se La La Se Cu O Cu O Se La La Se Cu O Cu O Se La La Se Cu O Cu O Se La La Se Cu O", "substrate_atoms": 36, "positions_from_the_learned_potential_A": [[4.0, 10.91, 7.25], [2.0, 4.08, 6.57], [2.0, 2.85, 8.69], [4.01, 1.43, 8.81], [0.0, 11.32, 10.81], [2.0, 4.22, 10.77], [2.0, 2.83, 12.79], [0.0, 1.42, 12.79], [0.0, 0.0, 14.8], [2.0, 4.25, 14.8], [2.0, 2.83, 16.8], [0.0, 1.42, 16.8], [4.01, 11.28, 18.77], [2.0, 4.32, 18.75], [2.0, 2.85, 20.68], [4.01, 1.46, 20.67], [4.01, 0.1, 22.67], [2.0, 3.96, 22.82], [4.0, 5.24, 7.25], [2.0, 9.75, 6.57], [2.0, 8.52, 8.69], [4.01, 7.09, 8.81], [0.0, 5.65, 10.81], [2.0, 9.89, 10.77], [2.0, 8.5, 12.79], [0.0, 7.08, 12.79], [0.0, 5.67, 14.8], [2.0, 9.92, 14.8], [2.0, 8.5, 16.8], [0.0, 7.08, 16.8], [4.01, 5.72, 18.83], [2.0, 9.86, 18.83], [2.0, 8.52, 20.92], [4.01, 7.07, 20.93], [4.0, 5.3, 22.64], [2.0, 9.99, 22.85], [2.01, 0.83, 44.06], [2.01, 6.42, 44.63], [2.01, 3.15, 44.3], [2.01, 8.59, 43.84], [0.0, 5.51, 43.87], [0.01, 10.99, 43.78], [0.01, 2.18, 43.08], [0.01, 7.68, 43.07], [2.01, 3.27, 41.82], [2.01, 9.01, 41.56], [2.01, 5.65, 41.15], [2.01, 11.26, 40.9], [0.0, 8.1, 40.71], [0.01, 2.37, 40.6], [0.01, 4.75, 40.0], [0.0, 10.34, 40.07], [2.01, 5.97, 38.66], [2.01, 0.37, 38.58], [2.01, 8.35, 38.1], [2.01, 2.59, 37.88], [0.01, 10.8, 37.74], [0.01, 5.03, 37.53], [0.0, 7.41, 36.97], [0.0, 1.68, 37.04], [2.01, 8.58, 35.61], [2.01, 2.98, 35.53], [2.01, 10.96, 35.05], [2.01, 5.2, 34.83], [0.01, 2.07, 34.69], [0.01, 7.64, 34.48], [0.0, 10.02, 33.92], [0.0, 4.29, 33.99], [2.01, 11.19, 32.55], [2.01, 5.59, 32.48], [2.01, 2.24, 32.0], [2.01, 7.81, 31.78], [0.01, 4.68, 31.64], [0.01, 10.25, 31.43], [0.0, 1.3, 30.87], [0.0, 6.9, 30.94], [2.01, 2.43, 29.5], [2.01, 8.25, 29.41], [2.01, 4.88, 29.15], [2.01, 10.46, 28.64], [0.0, 7.3, 28.62], [0.0, 1.49, 28.33], [0.01, 3.9, 28.12], [0.01, 9.52, 27.8], [2.01, 5.06, 26.72], [2.01, 10.94, 26.22], [2.02, 7.39, 25.78], [2.01, 1.75, 25.31], [0.0, 9.85, 25.49], [0.0, 4.03, 25.68], [0.02, 6.32, 25.18], [0.0, 0.84, 24.32]], "relaxed_positions_A": [[4.0, 10.91, 7.25], [2.0, 4.08, 6.57], [2.0, 2.85, 8.69], [4.01, 1.43, 8.81], [0.0, 11.32, 10.81], [2.0, 4.22, 10.77], [2.0, 2.83, 12.79], [0.0, 1.42, 12.79], [0.0, 0.0, 14.8], [2.0, 4.25, 14.8], [2.0, 2.83, 16.8], [0.0, 1.42, 16.8], [4.01, 11.27, 18.77], [2.0, 4.31, 18.75], [2.0, 2.84, 20.67], [4.01, 1.45, 20.68], [4.01, 0.11, 22.69], [2.0, 3.92, 22.83], [4.0, 5.24, 7.25], [2.0, 9.75, 6.57], [2.0, 8.52, 8.69], [4.01, 7.09, 8.81], [0.0, 5.65, 10.81], [2.0, 9.89, 10.77], [2.0, 8.5, 12.79], [0.0, 7.08, 12.79], [0.0, 5.67, 14.8], [2.0, 9.92, 14.8], [2.0, 8.5, 16.8], [0.0, 7.08, 16.8], [4.01, 5.72, 18.84], [2.0, 9.85, 18.84], [2.0, 8.52, 20.94], [4.01, 7.07, 20.95], [4.01, 5.24, 22.61], [2.01, 9.99, 22.88], [2.01, 0.86, 44.09], [2.01, 6.45, 44.66], [2.01, 3.18, 44.33], [2.01, 8.62, 43.87], [0.0, 5.53, 43.9], [0.0, 11.02, 43.81], [0.01, 2.21, 43.11], [0.0, 7.71, 43.1], [2.01, 3.3, 41.85], [2.01, 9.04, 41.59], [2.01, 5.68, 41.17], [2.01, 11.29, 40.93], [0.0, 8.13, 40.74], [0.01, 2.4, 40.63], [0.01, 4.78, 40.03], [0.0, 10.37, 40.1], [2.01, 6.0, 38.69], [2.01, 0.4, 38.61], [2.01, 8.38, 38.13], [2.01, 2.62, 37.91], [0.0, 10.83, 37.77], [0.0, 5.06, 37.56], [0.0, 7.44, 37.0], [0.0, 1.71, 37.07], [2.01, 8.61, 35.64], [2.01, 3.01, 35.56], [2.01, 10.99, 35.08], [2.01, 5.23, 34.86], [0.0, 2.1, 34.72], [0.0, 7.67, 34.51], [0.0, 10.05, 33.95], [0.0, 4.32, 34.02], [2.01, 11.22, 32.58], [2.01, 5.62, 32.51], [2.01, 2.27, 32.03], [2.01, 7.84, 31.81], [0.0, 4.71, 31.67], [0.0, 10.28, 31.46], [0.0, 1.33, 30.9], [0.0, 6.93, 30.97], [2.01, 2.45, 29.53], [2.01, 8.28, 29.43], [2.01, 4.9, 29.15], [2.01, 10.48, 28.67], [0.0, 7.32, 28.64], [0.0, 1.54, 28.35], [0.0, 3.94, 28.07], [0.0, 9.54, 27.82], [2.01, 5.02, 26.72], [2.01, 10.95, 26.24], [2.01, 7.41, 25.83], [2.01, 1.75, 25.35], [0.0, 9.84, 25.5], [0.0, 4.08, 25.64], [0.0, 6.36, 25.21], [0.0, 0.85, 24.34]], "largest_force_eV_per_A": 0.018}, "notes_on_the_results": {"warnings": ["In the slab of LaCuOSe, the elements' potentials have shifted from the bulk's by amounts that differ by 0.42 eV, and their mean places its edges."]}, "run_times": ["structure search with the learned potential PET-MAD and D3 (92 atoms): 160 s on 16 vCPUs (AMD EPYC).", "r²SCAN+rVV10 potentials and edges of a bulk crystal in our DFT code, 2 runs (2 to 8 atoms): 4 to 5 s each on 16 vCPUs (AMD EPYC).", "HSE06 band edges of a bulk crystal in our DFT code, 2 runs (2 to 8 atoms): 6 to 14 s each on 16 vCPUs (AMD EPYC, Intel Xeon).", "r²SCAN+rVV10 relaxation of a slab in our DFT code, 3 runs (36 to 92 atoms): 45 to 174 s each on 16 vCPUs (AMD EPYC, Intel Xeon).", "r²SCAN+rVV10 single point of a slab in our DFT code, 3 runs (36 to 92 atoms): 29 to 182 s each on 16 vCPUs (AMD EPYC, Intel Xeon)."]}